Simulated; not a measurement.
{"reaction": "Hf(CH3)2Cp2 + B(OH)(OSiH3)2 → Hf(OB(OSiH3)2)(CH3)Cp2 + CH4", "site": "B(OH)(OSiH3)2 stands for boron's hydroxyl. The surface is silica.", "what": "Exchange. It breaks Hf–C and H–O, and makes Hf–O and H–C.", "abbreviations": {"Cp": "cyclopentadienyl, C5H5"}, "about": "In area-selective deposition, unwanted growth often starts at a few sites or flaws of the surface that should stay bare. This is one first reaction at such a site, of a precursor, a fragment of one, an inhibitor, a co-reactant or a by-product. The second reactant is a small molecule that stands for one site of a surface, and its other groups only cap the bonds that would go on into the solid. It's free in the gas, so it lacks the solid's stiffness, crowding and neighbouring sites, and a cap that bends round and binds can set a value or a trend. Each molecule is taken as a monomer, though some dimerise, as many of Al's do. The entropies and rates are those of two free molecules, so they don't give a chance of sticking to a surface. The reaction was listed by rule, so the same pair may react faster in another way, and its molecules may never have been made. A complex may be held by a cap, and needn't be the lowest. Formulas show which atoms were joined at the start, and no multiple bonds.", "method": {"program": "PySCF 2.15.1, in Gaussian basis sets with density fitting. Elements beyond Kr have scalar-relativistic core potentials, and lighter ones no relativity.", "search": "The learned potential OrbMol-v2 searched each molecule's shapes, conformers and spins. It sought the path from random guesses with the bonds half made, and by drawing the free molecules together, and followed each saddle down on both sides. Isomers of one complex are taken to interconvert freely.", "structures": "The lowest few forms of each molecule and the lowest path's saddles were relaxed in ωB97X-D3(BJ), in def2-TZVP with def2-SVP on C and H. So were that path's intermediates, and the reactants' complex and the deepest one where the potential binds them by over 34 kJ/mol, in one whole spin. That functional also gave the harmonic vibrations (by finite differences), the dipoles, the Mayer bond orders and the Hirshfeld charges, whose free atoms are spherical, spin-restricted Hartree–Fock ones.", "energies": "Single points on those structures in def2-TZVPD, with no counterpoise correction. ωB97M-V is the main method, and each molecule has the spin that is lowest in it. Open shells are unrestricted, and so is a singlet saddle, pair's complex or molecule with a partly filled d shell, where ωB97X-D3(BJ) finds that lower. Those states were tested for stability only in that functional, from which the others start. The d⁰ molecules of Cr, Ru and Os were tested too, unless a doubt says otherwise, but are taken as open shells only where all four functionals prefer that by 8 kJ/mol or more, since exact exchange favours it. Other singlet molecules are restricted and untested. r²SCAN has no exact exchange, and usually puts barriers too low. Spin–orbit coupling is left out, but for the levels of free O, OH and halogen atoms, which are from separate first-order PBE0 runs in our DFT code.", "thermal_terms": "Ideal gases at 1 bar, of rigid rotors with unscaled harmonic vibrations, each in one conformer. The entropy of modes under about 100 cm⁻¹ is damped by Grimme's formula. All the methods share these terms.", "rates": "Transition-state theory from the free reactants over each saddle, with Eckart's tunnelling. That is in series with their meeting, as hard spheres 5 Å across, and with the products' parting, by detailed balance with such a meeting (or for a single product, with its falling apart at kT/h). They're forward rates, in the limit of high pressure, with any complex in a steady state. An error of 10 kJ/mol changes one eightfold at 300 °C. The shared entropies' error can be tenfold too, and isn't in the spread."}, "known_errors": ["Against measurements on small molecules, ωB97M-V missed three of our five marks. Its reaction enthalpies are off by 7 kJ/mol on average (8%) in 27 cases with no transition metal, which passed, and by 20 (24%) in 14 with one, which missed. Its 16 rates of abstraction are off threefold on average, which passed. Its 12 other rates are off twentyfold, and their changes between like cases by 106%, which missed. The worst are its only two of transition metals: Ti(NMe2)4 with NH3 is ten million times too slow, for no known reason, and Fe(CO)4 with H2, which changes spin, 20,000 times too fast. Its 20 activation energies are off by 7 kJ/mol (42%), which missed. In that order CCSD(T), which lacks that Ti case, is off by 6%, 16%, elevenfold, eightfold and 21%. Four more cases have no calculated rate. Nearly all the rates are of silanes and germanes, and none is of Mo, W, Ru, Rh or Ir, nor of an exchange between centres, a silylation, an addition to an oxo or a transfer of O.", "In 47 random cases with a rate, most of them small, a separate search from other random starts gave one over ten times higher in 1 (2%), by 300,000 times, and over ten times lower in 2.", "DFT refines only the potential's lowest saddle for a stage, unless that fails. ", "No site's model was checked against a measurement on a surface. So a small difference between two sites may be chance."], "molecules": {"Hf(CH3)2Cp2": {"spin": "singlet", "reacting_bonds": ["Hf–C 2.25 Å, order 1.07"], "charges_e": ["Hf +0.53"], "dipole_D": 1.9, "symmetry_number": 2}, "B(OH)(OSiH3)2": {"spin": "singlet", "reacting_bonds": ["H–O 0.96 Å, order 0.91"], "dipole_D": 0.68, "symmetry_number": 1}, "Hf(OB(OSiH3)2)(CH3)Cp2": {"spin": "singlet", "reacting_bonds": ["Hf–O 1.99 Å, order 0.87"], "charges_e": ["Hf +0.59"], "dipole_D": 3.62, "symmetry_number": 1}, "CH4": {"spin": "singlet", "reacting_bonds": ["H–C 1.10 Å, order 1.00"], "dipole_D": 0.0, "symmetry_number": 12}}, "reaction_enthalpy_at_298_K_kJ_mol": {"ωB97M-V": -184.4, "PW6B95-D3(BJ)": -191.9, "PBE0-D3(BJ)": -179.9, "r²SCAN-D4": -185.2, "range": "12.0 kJ/mol, 6% of their mean size", "signs": "agree"}, "of_which_zero_point_kJ_mol": 1.0, "reaction_entropy_at_298_K_J_mol_K": -57.1, "ωB97M-V_reaction_free_energy_at_1_bar_kJ_mol": {"100 °C": -162.4, "200 °C": -155.6, "300 °C": -148.5, "400 °C": -141.2}, "paths": [{"whole_spin": "singlet", "tries": 224, "path": "The lowest found. A lower one may exist.", "stages": [{"saddle_between": "the reactants' complex and the products' complex, by descents on the potential, whose saddle is like this one", "imaginary_mode_cm-1": "650i", "enthalpy_over_the_free_reactants_at_298_K_kJ_mol": {"ωB97M-V": 21.3, "PW6B95-D3(BJ)": 14.8, "PBE0-D3(BJ)": 18.3, "r²SCAN-D4": 14.2, "range": "7.1 kJ/mol, 41% of their mean size", "signs": "agree"}, "of_which_zero_point_kJ_mol": 1.5, "entropy_at_298_K_J_mol_K": -218.5, "parting": ["Hf–C 2.51 Å, order 0.71", "H–O 1.11 Å, order 0.52"], "forming": ["Hf–O 2.37 Å, order 0.29", "H–C 1.50 Å, order 0.37"], "other_bonds_between_the_two": ["Hf–H 2.18 Å, order 0.14"], "charge_on_the_first_reactants_atoms_e": 0.11, "structure_Å": "Hf 0.00 0.00 0.00; C -2.08 0.83 0.53; H -2.74 0.93 -0.35; H -2.00 1.84 0.98; H -2.63 0.20 1.24; C 1.75 0.52 -1.73; H 2.36 1.44 -1.81; H 2.42 -0.21 -1.24; H 1.57 0.15 -2.75; C 0.06 0.63 2.44; H -0.89 0.78 2.96; C 0.80 1.63 1.76; H 0.51 2.68 1.64; C 1.95 1.03 1.22; H 2.72 1.53 0.63; C 1.92 -0.36 1.53; H 2.66 -1.10 1.26; C 0.74 -0.59 2.31; H 0.43 -1.55 2.73; C 0.48 -2.11 -1.31; H 1.46 -2.23 -1.78; C -0.66 -1.51 -1.91; H -0.71 -1.07 -2.90; C -1.72 -1.57 -0.98; H -2.73 -1.20 -1.13; C -1.22 -2.17 0.21; H -1.79 -2.35 1.12; C 0.13 -2.53 -0.01; H 0.79 -3.03 0.69; O -0.25 2.05 -1.15; H 0.60 1.45 -1.52; B -1.32 2.27 -1.97; O -2.20 3.30 -1.73; Si -2.39 4.35 -0.47; H -3.63 4.01 0.26; H -1.23 4.31 0.45; H -2.52 5.71 -1.05; O -1.53 1.48 -3.07; Si -2.84 1.54 -4.08; H -4.10 1.32 -3.31; H -2.92 2.84 -4.79; H -2.66 0.45 -5.06"}]}], "rates": {"°C": [100, 200, 300, 400], "log10_rate_constant_cm3_per_molecule_and_s": {"ωB97M-V": [-20.8, -20.1, -19.7, -19.3], "PW6B95-D3(BJ)": [-19.9, -19.4, -19.1, -18.8], "PBE0-D3(BJ)": [-20.4, -19.8, -19.4, -19.1], "r²SCAN-D4": [-19.8, -19.4, -19.0, -18.8], "range": [1.0, 0.7, 0.7, 0.5]}, "ωB97M-V_log10_chance_per_collision": [-11.2, -10.6, -10.1, -9.8], "ωB97M-V_limited_at_300_°C_by": "a saddle", "ωB97M-V_tunnelling_factor_at_the_highest_saddle": [1.3, 1.2, 1.1, 1.1]}, "run_times": ["search over shapes, conformers and spins, with the learned potential OrbMol-v2, 2 runs (29 to 37 atoms): 193 to 255 s each on 16 vCPUs (AMD EPYC, Intel Xeon).", "ωB97X-D3(BJ) relaxations and vibrations, and single points in four functionals, in PySCF, 2 runs (13 to 29 atoms): 347 to 4,411 s each on 8 vCPUs (AMD EPYC).", "search over shapes, conformers and spins, with the learned potential OrbMol-v2, 2 runs (5 to 13 atoms): 9 to 47 s each on 4 vCPUs (AMD EPYC, Intel Xeon).", "ωB97X-D3(BJ) relaxations and vibrations, and single points in four functionals, in PySCF (37 atoms): 6,785 s on 32 vCPUs (AMD EPYC).", "ωB97X-D3(BJ) relaxations and vibrations, and single points in four functionals, in PySCF (5 atoms): 15 s on 4 vCPUs (AMD EPYC).", "search for a reaction's path, with the learned potential OrbMol-v2, 2 runs (42 atoms): 3,248 to 3,565 s each on 16 vCPUs (AMD EPYC).", "ωB97X-D3(BJ) saddle search and vibrations, and single points in four functionals, in PySCF (42 atoms): 11,813 s on 32 vCPUs (AMD EPYC)."]}